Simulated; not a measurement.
{"reaction": "Ir(CH2CHCHCH2)Cp + AlCl3 → Ir(CH2CHCHCH2)Cl + AlCpCl2", "what": "Exchange of ligands in the gas: Cp on Ir changes places with Cl on the Al of AlCl3.", "abbreviations": {"Cp": "cyclopentadienyl, C5H5", "CH2CHCHCH2": "butadiene"}, "about": "One reaction of two uncharged molecules in the gas. The first is a precursor for atomic layer or chemical vapour deposition, a fragment of one or the product of its earlier exchanges, and the other a co-reactant, etchant, by-product or radical that it may meet. Such reactions run where doses overlap, and are only analogues of those on a surface. The reaction was listed by rule, so the same pair may react faster in another way, and its molecules may never have been made. Each is taken as a monomer, though some, such as BH3 and many of Al's, dimerise. Formulas show which atoms are joined, and no multiple bonds.", "method": {"program": "PySCF 2.15.1, in Gaussian basis sets with density fitting. Elements beyond Kr have scalar-relativistic core potentials, and lighter ones no relativity.", "search": "The learned potential OrbMol-v2 searched each molecule's shapes, conformers and spins. It sought the path from random guesses with the bonds half made, and by drawing the free molecules together, and followed each saddle down on both sides. Isomers of one complex are taken to interconvert freely.", "structures": "The lowest few forms of each molecule and the lowest path's saddles were relaxed in ωB97X-D3(BJ), in def2-TZVP with def2-SVP on C and H. So were that path's intermediates, and the reactants' complex and the deepest one where the potential binds them by over 34 kJ/mol, in one whole spin. That functional also gave the harmonic vibrations (by finite differences), the dipoles, the Mayer bond orders and the Hirshfeld charges, whose free atoms are spherical, spin-restricted Hartree–Fock ones.", "energies": "Single points on those structures in def2-TZVPD, with no counterpoise correction. ωB97M-V is the main method, and each molecule has the spin that is lowest in it. Open shells are unrestricted, and so is a singlet saddle, pair's complex or molecule with a partly filled d shell, where ωB97X-D3(BJ) finds that lower. Those states were tested for stability only in that functional, from which the others start. The d⁰ molecules of Cr, Ru and Os were tested too, unless a doubt says otherwise, but are taken as open shells only where all four functionals prefer that by 8 kJ/mol or more, since exact exchange favours it. Other singlet molecules are restricted and untested. r²SCAN has no exact exchange, and usually puts barriers too low. Spin–orbit coupling is left out, but for the levels of free O, OH and halogen atoms, which are from separate first-order PBE0 runs in our DFT code.", "CCSD(T)": "On restricted Hartree–Fock orbitals with a frozen core, in def2-TZVPP, plus MP2's change on going to def2-QZVPP. It isn't extrapolated to a complete basis. Transition metals' outer s and p shells, and the d shells of Ga to Br and In to I, are correlated in these valence bases with no counterpoise correction, which overbinds their saddles and complexes (by up to 26 kJ/mol, or 39%, in a few tests in MP2).", "thermal_terms": "Ideal gases at 1 bar, of rigid rotors with unscaled harmonic vibrations, each in one conformer. The entropy of modes under about 100 cm⁻¹ is damped by Grimme's formula. All the methods share these terms.", "rates": "Transition-state theory from the free reactants over each saddle, with Eckart's tunnelling. That is in series with their meeting, as hard spheres 5 Å across, and with the products' parting, by detailed balance with such a meeting (or for a single product, with its falling apart at kT/h). They're forward rates, in the limit of high pressure, with any complex in a steady state. An error of 10 kJ/mol changes one eightfold at 300 °C. The shared entropies' error can be tenfold too, and isn't in the spread."}, "known_errors": ["Against measurements on small molecules, ωB97M-V missed three of our five marks. Its reaction enthalpies are off by 7 kJ/mol on average (8%) in 27 cases with no transition metal, which passed, and by 20 (24%) in 14 with one, which missed. Its 16 rates of abstraction are off threefold on average, which passed. Its 12 other rates are off twentyfold, and their changes between like cases by 106%, which missed. The worst are its only two of transition metals: Ti(NMe2)4 with NH3 is ten million times too slow, for no known reason, and Fe(CO)4 with H2, which changes spin, 20,000 times too fast. Its 20 activation energies are off by 7 kJ/mol (42%), which missed. In that order CCSD(T), which lacks that Ti case, is off by 6%, 16%, elevenfold, eightfold and 21%. Four more cases have no calculated rate. Nearly all the rates are of silanes and germanes, and none is of Mo, W, Ru, Rh or Ir, nor of an exchange between centres, a silylation, an addition to an oxo or a transfer of O.", "In 47 random cases with a rate, most of them small, a separate search from other random starts gave one over ten times higher in 1 (2%), by 300,000 times, and over ten times lower in 2.", "DFT refines only the potential's lowest saddle for a stage, unless that fails. "], "molecules": {"Ir(CH2CHCHCH2)Cp": {"spin": "singlet", "reacting_bonds": ["Ir–C 2.19 Å, order 0.49; summed over that group's 5 donor atoms, 2.16"], "charges_e": ["Ir +0.15"], "dipole_D": 1.31, "symmetry_number": 1}, "AlCl3": {"spin": "singlet", "reacting_bonds": ["Al–Cl 2.07 Å, order 1.27"], "charges_e": ["Al +0.54"], "dipole_D": 0.0, "symmetry_number": 6}, "Ir(CH2CHCHCH2)Cl": {"spin": "singlet", "reacting_bonds": ["Ir–Cl 2.23 Å, order 0.97"], "charges_e": ["Ir +0.16"], "dipole_D": 4.29, "symmetry_number": 1}, "AlCpCl2": {"spin": "singlet", "reacting_bonds": ["Al–C 2.19 Å, order 0.47; summed over that group's 5 donor atoms, 2.18"], "charges_e": ["Al +0.46"], "dipole_D": 4.17, "symmetry_number": 1}}, "reaction_enthalpy_at_298_K_kJ_mol": {"ωB97M-V": 165.2, "PW6B95-D3(BJ)": 149.7, "PBE0-D3(BJ)": 152.9, "r²SCAN-D4": 145.6, "CCSD(T)": 182.3, "range": "36.7 kJ/mol, 23% of their mean size", "signs": "agree"}, "of_which_zero_point_kJ_mol": -1.4, "ωB97M-V_reaction_free_energy_at_1_bar_kJ_mol": {"100 °C": 150.6, "200 °C": 147.1, "300 °C": 143.6, "400 °C": 140.3}, "paths": [{"whole_spin": "singlet", "tries": 80, "path": "The lowest found. A lower one may exist.", "stages": [{"saddle_between": "the reactants' complex and an intermediate with both the old and the new bonds, by descents on the potential, whose saddle is like this one", "imaginary_mode_cm-1": "99i", "enthalpy_over_the_free_reactants_at_298_K_kJ_mol": {"ωB97M-V": 20.3, "PW6B95-D3(BJ)": 9.2, "PBE0-D3(BJ)": 11.9, "r²SCAN-D4": 6.9, "range": "13.4 kJ/mol, 111% of their mean size", "signs": "agree"}, "of_which_zero_point_kJ_mol": 0.5, "entropy_at_298_K_J_mol_K": -177.8, "parting": ["Ir–C 2.16 Å, order 0.44; summed over that group's 5 donor atoms, 1.40", "Al–Cl 2.15 Å, order 1.00"], "forming": ["Ir–Cl 2.91 Å, order 0.16", "Al–C 2.14 Å, order 0.54; summed over that group's 5 donor atoms, 0.65"], "charge_on_the_first_reactants_atoms_e": 0.33, "structure_Å": "Ir 0.00 0.00 0.00; C 0.43 0.73 -1.87; H -0.08 0.17 -2.67; H 1.48 0.94 -2.11; C -0.28 1.74 -1.12; H 0.18 2.68 -0.81; C -1.55 1.36 -0.58; H -2.00 2.00 0.17; C -1.99 0.02 -0.78; H -2.81 -0.33 -0.15; H -1.95 -0.44 -1.78; C 0.93 -1.68 2.09; H 0.43 -2.09 2.96; C 1.81 -0.55 2.10; H 2.46 -0.31 2.95; C 2.20 -0.32 0.72; H 2.95 0.41 0.40; C 1.68 -1.36 -0.08; H 1.95 -1.60 -1.11; C 0.77 -2.12 0.76; H 0.19 -2.99 0.45; Al 0.53 0.99 2.84; Cl -1.50 0.39 2.47; Cl 0.89 0.86 4.93; Cl 1.09 2.87 2.04"}, {"no_barrier": "On the potential the free products can fall together into an intermediate with both the old and the new bonds with no barrier. ωB97X-D3(BJ) single points at 16 places on that approach, from +6 to -147 kJ/mol over those molecules in their lowest spins, show none over 4 kJ/mol, though one between two of them wouldn't show, and that functional and basis tend to bind more than ωB97M-V does."}], "lowest_complexes_found": [{"what": "the reactants' complex", "enthalpy_over_the_free_reactants_at_298_K_kJ_mol": {"ωB97M-V": -135.2, "PW6B95-D3(BJ)": -137.1, "PBE0-D3(BJ)": -136.1, "r²SCAN-D4": -125.4, "range": "11.7 kJ/mol, 9% of their mean size", "signs": "agree"}, "entropy_at_298_K_J_mol_K": -185.5, "parting": ["Ir–C 2.20 Å, order 0.53; summed over that group's 5 donor atoms, 2.27", "Al–Cl 2.15 Å, order 1.05"], "forming": ["Ir–Cl 3.73 Å, order 0.00", "Al–C 2.91 Å, order 0.05"], "other_bonds_between_the_two": ["Ir–Al 2.56 Å, order 0.50"], "charge_on_the_first_reactants_atoms_e": 0.49}, {"what": "an intermediate with both the old and the new bonds", "enthalpy_over_the_free_reactants_at_298_K_kJ_mol": {"ωB97M-V": 2.9, "PW6B95-D3(BJ)": -2.9, "PBE0-D3(BJ)": -6.8, "r²SCAN-D4": -11.6, "range": "14.5 kJ/mol, of values near zero", "signs": "differ"}, "entropy_at_298_K_J_mol_K": -168.0, "parting": ["Ir–C 2.30 Å, order 0.40; summed over that group's 5 donor atoms, 0.85", "Al–Cl 2.21 Å, order 0.84"], "forming": ["Ir–Cl 2.42 Å, order 0.39", "Al–C 2.05 Å, order 0.67; summed over that group's 5 donor atoms, 0.90"], "charge_on_the_first_reactants_atoms_e": 0.23}]}], "rates": {"°C": [100, 200, 300, 400], "log10_rate_constant_cm3_per_molecule_and_s": {"ωB97M-V": [-30.7, -25.8, -22.7, -20.4], "PW6B95-D3(BJ)": [-28.6, -24.1, -21.2, -19.2], "PBE0-D3(BJ)": [-29.0, -24.5, -21.5, -19.5], "r²SCAN-D4": [-28.0, -23.7, -20.9, -18.9], "range": [2.7, 2.1, 1.8, 1.5]}, "ωB97M-V_log10_chance_per_collision": [-21.1, -16.3, -13.1, -10.9], "ωB97M-V_limited_at_300_°C_by": "the products' parting, so this is only a ceiling, and the need to line up can make the real rate far lower", "ωB97M-V_tunnelling_factor_at_the_highest_saddle": [1.0, 1.0, 1.0, 1.0]}, "doubts": ["Some of these results are doubtful; see the notes after them."], "notes_on_the_results": {"doubts": ["At 100 °C and 1 bar a complex's free energy in ωB97M-V is 65 kJ/mol under both the free reactants' and the products'. So once collisions have cooled it the pair can be held there, and the products may come far more slowly than this rate, which counts only free reactants."]}, "run_times": ["search over shapes, conformers and spins, with the learned potential OrbMol-v2, 4 runs (4 to 21 atoms): 13 to 171 s each on 4 vCPUs (AMD EPYC).", "ωB97X-D3(BJ) relaxations and vibrations, and single points in four functionals, in PySCF, 3 runs (12 to 21 atoms): 412 to 1,372 s each on 8 vCPUs (AMD EPYC, Intel Xeon).", "ωB97X-D3(BJ) relaxations and vibrations, and single points in four functionals, in PySCF (4 atoms): 68 s on 4 vCPUs (AMD EPYC).", "search for a reaction's path, with the learned potential OrbMol-v2 (25 atoms): 1,153 s on 16 vCPUs (AMD EPYC).", "ωB97X-D3(BJ) saddle search and vibrations, and single points in four functionals, in PySCF (25 atoms): 2,325 s on 16 vCPUs (AMD EPYC).", "ωB97X-D3(BJ) single points along a path, in PySCF (25 atoms): 1,291 s on 16 vCPUs (AMD EPYC).", "ωB97X-D3(BJ) relaxation of a complex, its vibrations, and single points in four functionals, in PySCF, 2 runs (25 atoms): 4,250 to 4,367 s each on 16 vCPUs (AMD EPYC).", "CCSD(T) in a triple-zeta basis, and MP2 in that and a quadruple-zeta one, in PySCF (21 atoms): 8,055 s on 32 vCPUs (Intel Xeon).", "CCSD(T) in a triple-zeta basis, and MP2 in that and a quadruple-zeta one, in PySCF (4 atoms): 81 s on 4 vCPUs (AMD EPYC).", "CCSD(T) in a triple-zeta basis, and MP2 in that and a quadruple-zeta one, in PySCF, 2 runs (12 to 13 atoms): 1,249 to 1,716 s each on 16 vCPUs (Intel Xeon)."]}